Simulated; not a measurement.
{"formula": "Sr2Gd2Ge2O", "space_group": "I4/mmm", "property": "magnetic ground state among collinear orders", "method": {"name": "r²SCAN", "program": "dft", "known_error": "On compounds whose moments are Gd's in our tests, it told rightly whether a magnet has a net moment or is an antiferromagnet in 74 of 88, and gave a net moment to 14 of the 68 antiferromagnets. Its competing phases and elements may have used any of our builds. Put on one zero, their energies agreed within 0.13 meV per atom in nine of ten, but about one magnetic run in fifty ended in another state."}, "notes": ["The moments are spins alone, and a site's is that within a sphere whose radius is about 0.4 of its atom's shortest bond.", "The polarisation is averaged over about 0.1 eV.", "r²SCAN can choose the wrong magnetic order in a metal."], "caution": "Some of these results are doubtful; see the notes after them.", "structure": {"cell": {"a": 4.7, "c": 16.521}, "sites": [["Sr", "4e", 0, 0, 0.1764], ["Gd", "4c", 0, 0.5, 0], ["Ge", "4e", 0, 0, 0.376], ["O", "2a", 0, 0, 0]], "relaxed_in": "r²SCAN", "starting_structure": "a guess, made by putting other elements into another crystal's structure, and relaxing or resizing it with learned potentials"}, "values": {"magnetic_order": "ferromagnetic", "kind_of_order_is_decided_in_this_method": false, "net_moment_μB_per_formula_unit": 14.01, "magnetisation_T": 0.89, "site_moments_μB": {"Gd": 6.92, "Ge": -0.11, "O": -0.04}, "spin_polarisation_at_fermi_level_percent": 80, "list_of_orders": [{"order": "parallel spins", "energy_meV_per_magnetic_atom": 0}, {"order": "spins opposed in none of the Gd–Gd pairs at 3.32 Å, none of the bridged Gd–Gd pairs at 4.70 Å and all of the Gd–Gd pairs at 8.26 Å", "energy_meV_per_magnetic_atom": 1.4}, {"order": "spins opposed in 1/4 of the Gd–Gd pairs at 3.32 Å, half of the bridged Gd–Gd pairs at 4.70 Å and all of the Gd–Gd pairs at 8.26 Å", "energy_meV_per_magnetic_atom": 4.2}, {"order": "spins opposed in half of the Gd–Gd pairs at 3.32 Å, all of the bridged Gd–Gd pairs at 4.70 Å and none of the Gd–Gd pairs at 8.26 Å", "energy_meV_per_magnetic_atom": 18.7}]}, "ground_state": {"method": "r²SCAN", "program": "dft", "energy_above_hull_meV_per_atom": 0}, "notes_on_the_results": {"notes": ["By their coarse meshes of k-points, the list's energies can be several meV off.", "The magnetic order is undecided, since the lowest states are too close to rank with confidence. One of them has opposed spins and no net moment, and the values are for another. The pairs that O bridges at over 140° are Gd–O–Gd at 4.70 Å (180°).", "This is the lowest state found from nine collinear starts. The list's distances and energies, per Gd, are from rougher runs with fewer k-points, on the structure relaxed from parallel spins. With the full k-points, and relaxed only where that promised a gain, the best other state lies 2.5 meV per Gd higher. The list leaves out further states, from +17.7 up.", "The minority spin has a gap of 0.17 eV, with the Fermi level within 0.05 eV of its lower edge."]}}